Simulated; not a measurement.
{"series": "Guests in VSi₂, between the sites", "what_changes": "the guest", "about": "These values are gathered from the members' own records, and the series may have further members that aren't given here. A pair of members is compared in the methods that have both. The methods disagree on it if two put it in opposite orders, each by more than any stated margin, and it's otherwise too close to tell if one is within that margin. Signs are counted likewise. A percentage is null where the mean size is within the margin. Agreement between methods doesn't show that they're right.", "quantities": [{"quantity": "the solution energy from the guest's element, in eV", "methods_and_checks": ["The other methods are single points. These solution energies haven't been checked against measurements."], "members": [{"member": "Li"}, {"member": "Be"}, {"member": "Na"}, {"member": "Mg"}, {"member": "Al"}, {"member": "Ti"}, {"member": "Cr"}, {"member": "Mn"}, {"member": "Fe"}, {"member": "Co"}, {"member": "Ni"}, {"member": "Cu"}, {"member": "Zn"}, {"member": "Ga"}, {"member": "Ge"}, {"member": "Nb"}, {"member": "Mo"}, {"member": "Ru"}, {"member": "Rh"}, {"member": "Pd"}, {"member": "Ag"}, {"member": "Cd"}, {"member": "In"}, {"member": "Sn"}, {"member": "Sb"}, {"member": "Ta"}, {"member": "Re"}, {"member": "Os"}, {"member": "Ir"}, {"member": "Pt"}, {"member": "Au"}]}, {"quantity": "the migration barrier as an interstitial, along the easiest direction, in eV", "methods_and_checks": ["The other methods are single points. Interstitials' barriers in compounds haven't been checked against measurements."], "members": [{"member": "Li"}, {"member": "Be"}, {"member": "Na"}, {"member": "Mg"}, {"member": "Al"}, {"member": "Ti"}, {"member": "Cr"}, {"member": "Mn"}, {"member": "Fe"}, {"member": "Co"}, {"member": "Ni"}, {"member": "Cu"}, {"member": "Zn"}, {"member": "Ga"}, {"member": "Ge"}, {"member": "Nb"}, {"member": "Mo"}, {"member": "Ru"}, {"member": "Rh"}, {"member": "Pd"}, {"member": "Ag"}, {"member": "Cd"}, {"member": "In"}, {"member": "Sn"}, {"member": "Sb"}, {"member": "Ta"}, {"member": "Re"}, {"member": "Os"}, {"member": "Ir"}, {"member": "Pt"}, {"member": "Au"}]}]}